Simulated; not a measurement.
{"material": "amorphous Si₄₂Y₄₁Ti₉Sc₈ oxynitride with 23% N", "family": "silicate, aluminate and oxynitride glasses", "design": {"Al": 0, "Mg": 0, "Sr": 0, "La": 0, "Y": 41, "Sc": 8, "Ta": 0, "Ti": 9, "nitrogen": 23}, "nominal_atomic_percent": {"Si": 16.32, "Y": 15.93, "Ti": 3.5, "Sc": 3.11, "O": 47.09, "N": 14.06}, "method": "One small cell of this glass, which a learned potential quenched from the melt. r²SCAN in the DFT code relaxed the atoms without spin, in a cell whose volume the potential had set, and HSE06 was run on the result. A gap lies between a cell's highest filled and lowest empty levels at Γ, so tail and defect states count. The formation energy is from the elements' crystals and O₂ and N₂ molecules, with no correction. The quench is many orders of magnitude faster than any real melt's, and the glass has no hydrogen or pores, so a deposited film may be denser or lighter. This composition may crystallise, unmix or lose nitrogen when it is really melted.", "check_against_measurements": "None of these values has been checked against measurements.", "atoms_in_the_cell": {"N": 11, "O": 38, "Sc": 2, "Si": 13, "Ti": 3, "Y": 13}, "shows_crystalline_order": false, "formation_energy_ev_per_atom": -2.929, "r2scan_gap_ev": 2.573, "hse06_gap_ev": 3.688, "relaxation": {"converged": true, "steps": 11, "energy_change_ev": -0.217, "largest_force_left_ev_per_angstrom": 0.018}, "structure_from_the_learned_potential": {"cubic_cell_side_angstrom": 10.164, "positions_angstrom": {"N": [[1.332, 0.032, 5.753], [7.168, 2.418, 3.628], [1.244, 5.999, 4.887], [5.97, 6.025, 1.812], [6.66, 8.205, 0.148], [1.02, 1.737, 0.279], [8.634, 0.895, 9.929], [9.659, 7.914, 5.913], [3.91, 1.965, 0.638], [3.321, 6.678, 1.228], [7.717, 9.659, 6.436]], "O": [[10.052, 3.784, 4.045], [4.233, 4.516, 0.172], [5.955, 0.225, 1.865], [9.225, 3.2, 8.736], [3.979, 4.376, 2.835], [8.11, 5.704, 0.144], [7.454, 7.907, 4.362], [3.974, 8.141, 8.882], [2.767, 1.889, 8.312], [7.092, 6.949, 6.808], [2.986, 9.644, 3.729], [9.882, 5.464, 7.15], [4.282, 8.91, 6.136], [5.264, 0.455, 4.416], [0.38, 9.542, 8.318], [1.64, 3.337, 6.356], [6.184, 3.134, 1.167], [3.653, 4.466, 7.399], [1.059, 8.006, 1.936], [0.632, 0.609, 3.163], [1.284, 5.2, 2.291], [9.352, 1.595, 6.612], [5.797, 6.128, 9.035], [9.431, 3.323, 1.151], [5.808, 3.081, 8.686], [1.819, 7.135, 7.307], [6.171, 0.232, 9.074], [4.932, 8.155, 3.472], [9.224, 6.163, 3.079], [0.982, 6.472, 10.078], [5.19, 3.383, 5.299], [2.581, 9.919, 10.033], [2.62, 2.067, 3.938], [7.076, 4.991, 4.241], [8.595, 9.457, 2.063], [4.884, 6.044, 5.201], [7.54, 3.514, 6.327], [1.601, 4.259, 8.903]], "Sc": [[9.845, 5.143, 9.19], [9.765, 3.506, 6.205]], "Si": [[1.648, 6.589, 1.402], [2.606, 1.412, 9.927], [2.401, 3.419, 7.782], [4.371, 5.377, 1.601], [1.864, 0.583, 4.261], [9.605, 2.273, 10.051], [6.759, 3.46, 4.845], [5.071, 3.062, 10.15], [0.596, 6.646, 6.334], [7.964, 8.029, 5.965], [4.371, 9.273, 4.555], [6.687, 6.522, 0.23], [0.307, 5.338, 3.677]], "Ti": [[7.201, 9.969, 0.542], [9.862, 9.962, 6.676], [5.999, 6.607, 3.912]], "Y": [[5.933, 8.473, 8.035], [4.333, 8.818, 0.985], [2.547, 9.268, 7.577], [3.244, 4.482, 5.013], [7.48, 1.637, 7.958], [7.757, 4.335, 2.159], [3.074, 6.113, 8.991], [9.776, 8.268, 3.508], [5.894, 4.915, 7.182], [7.312, 0.241, 3.797], [1.085, 2.705, 2.372], [4.867, 2.109, 2.839], [0.302, 9.653, 0.393]]}}, "structure_relaxed_by_dft": {"cubic_cell_side_angstrom": 10.164, "positions_angstrom": {"N": [[1.305, 0.034, 5.685], [7.186, 2.403, 3.632], [1.255, 6.0, 4.897], [5.981, 6.012, 1.794], [6.715, 8.206, 0.137], [0.996, 1.728, 0.223], [8.599, 0.939, 9.918], [9.665, 7.905, 5.918], [3.855, 2.004, 0.675], [3.323, 6.69, 1.241], [7.713, 9.628, 6.532]], "O": [[10.079, 3.765, 4.023], [4.232, 4.527, 0.196], [5.92, 0.198, 1.854], [9.268, 3.204, 8.627], [3.999, 4.407, 2.863], [8.095, 5.683, 0.093], [7.437, 7.906, 4.421], [3.967, 8.158, 8.905], [2.796, 1.877, 8.314], [7.114, 6.912, 6.855], [3.005, 9.708, 3.659], [9.906, 5.462, 7.186], [4.215, 8.922, 6.096], [5.267, 0.459, 4.438], [0.411, 9.534, 8.3], [1.647, 3.318, 6.379], [6.165, 3.1, 1.192], [3.665, 4.465, 7.4], [1.038, 8.003, 1.942], [0.702, 0.679, 3.042], [1.3, 5.213, 2.314], [9.324, 1.562, 6.593], [5.752, 6.146, 9.052], [9.471, 3.428, 1.022], [5.787, 3.083, 8.717], [1.833, 7.135, 7.316], [6.115, 0.249, 9.117], [4.947, 8.161, 3.476], [9.225, 6.134, 3.097], [0.997, 6.449, 10.088], [5.197, 3.377, 5.294], [2.576, 9.922, 10.05], [2.631, 2.123, 3.931], [7.019, 4.982, 4.206], [8.581, 9.463, 2.069], [4.896, 6.077, 5.219], [7.547, 3.533, 6.315], [1.647, 4.239, 8.936]], "Sc": [[9.848, 5.121, 9.216], [9.76, 3.426, 6.276]], "Si": [[1.646, 6.597, 1.413], [2.598, 1.406, 9.92], [2.421, 3.412, 7.791], [4.377, 5.391, 1.616], [1.866, 0.628, 4.205], [9.6, 2.3, 9.976], [6.765, 3.456, 4.84], [5.053, 3.067, 0.018], [0.604, 6.637, 6.346], [7.968, 8.016, 6.027], [4.35, 9.287, 4.526], [6.688, 6.516, 0.228], [0.319, 5.317, 3.698]], "Ti": [[7.165, 9.993, 0.533], [9.878, 9.93, 6.67], [6.012, 6.618, 3.949]], "Y": [[5.949, 8.467, 8.071], [4.323, 8.819, 0.976], [2.549, 9.263, 7.565], [3.238, 4.47, 5.018], [7.434, 1.557, 7.925], [7.752, 4.297, 2.144], [3.088, 6.115, 9.0], [9.744, 8.213, 3.51], [5.932, 4.89, 7.234], [7.293, 0.215, 3.791], [1.145, 2.749, 2.281], [4.858, 2.103, 2.875], [0.259, 9.697, 0.433]]}}, "run_times": ["a learned potential's quench at 7 K/ps in LAMMPS, 4 melts to a run, 4 runs (399 atoms): 2,238 to 3,639 s each on 4 vCPUs (AMD EPYC, Intel Xeon).", "a learned potential's quench of 6 small cells in LAMMPS (80 atoms): 216 s on 4 vCPUs (AMD EPYC).", "r²SCAN relaxation, 6 runs (80 to 82 atoms): 39 to 154 s each on 16 vCPUs (AMD EPYC, Intel Xeon).", "r²SCAN single point, 6 runs (80 to 82 atoms): 8 to 14 s each on 16 vCPUs (Intel Xeon).", "HSE06 single point, 6 runs (80 to 82 atoms): 16 to 37 s each on 16 vCPUs (Intel Xeon)."]}